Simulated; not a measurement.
{"series": "Adsorption of MoF6 on NHx-ended nitrides", "what_changes": "the nitride", "about": "These values are gathered from the members' own records, and the series may have further members that aren't given here. A pair of members is compared in the methods that have both. The methods disagree on it if two put it in opposite orders, each by more than any stated margin, and it's otherwise too close to tell if one is within that margin. Signs are counted likewise. A percentage is null where the mean size is within the margin. Agreement between methods doesn't show that they're right.", "quantities": [{"quantity": "adsorption energy, in eV", "methods_and_checks": ["Plane-wave PAW DFT, with one adsorbate in a periodic slab's cell. A learned potential proposed the poses, r²SCAN+rVV10 relaxed the best, and the other functionals took its lowest structure, which they relaxed again on metals and left as it was elsewhere, so another form may be lower in them. Each value is for the lowest structure found in which the adsorbate stays whole, counted from the clean slab and the free adsorbate, and is negative for binding. A member that reacted in every start, or in effect in its lowest structure, is missing. Reactions weren't searched for and no barrier was calculated, so a member with no remark on a lower product may be only metastable too. Members can also differ in their cell, as each one's coverage shows, and unlike surfaces in their slab's thickness and in how fully they're ended."], "members": [{"member": "AlN(0001), with NH₂ on three in four of the top Al atoms and NH₃ on the rest", "note": "1.0 per nm²; Mo bonded to the surface's N at 1.79 Å, hydrogen-bonded, with 2 N–H bonds of the slab opened; its class is unchecked against measurements", "r²SCAN+rVV10": -1.55, "rev-vdW-DF2": -1.18, "RPBE-D3": -0.98, "HSE06-D3": -1.6, "ωB97M-V": -1.51}, {"member": "β-Si₃N₄(0001) with 6.0 NH₂ and 6.0 NH per nm²", "note": "0.7 per nm²; Mo bonded to the surface's N at 2.23 Å, hydrogen-bonded; the search also met a lower product of a reaction, at -1.50 eV in r²SCAN+rVV10; its class is unchecked against measurements; its own record has a doubt", "r²SCAN+rVV10": -1.09, "rev-vdW-DF2": -0.8, "RPBE-D3": -0.72, "HSE06-D3": -1.04}, {"member": "TiN(111), with a full layer of NH in the places of the next N", "note": "1.1 per nm²; hydrogen-bonded; its class is unchecked against measurements", "r²SCAN+rVV10": -2.1, "rev-vdW-DF2": -1.65, "vdW-DF2": -1.99}, {"member": "GaN(0001), with NH₂ on three in four of the top Ga atoms and NH₃ on the rest", "note": "1.0 per nm²; no bond to the surface; its class is unchecked against measurements; its own record has a doubt", "r²SCAN+rVV10": -0.48, "rev-vdW-DF2": -0.42, "RPBE-D3": -0.51, "HSE06-D3": -0.28}, {"member": "θ-TaN(0001), with a full layer of NH in the places of the next N", "note": "1.1 per nm²; Mo bonded to the surface's Ta at 2.63 Å, hydrogen-bonded, with 3 Ta–N bonds of the slab opened, in effect an addition, in which its F atoms have largely pulled a Ta out of the surface; its class is unchecked against measurements", "r²SCAN+rVV10": -1.91, "rev-vdW-DF2": -0.97, "vdW-DF2": -2.4}], "agreement": {"margin": 0.05, "all methods": {"on_each_member's_sign": {"agree": 5, "disagree": 0}, "on_each_pair's_order": {"agree": 8, "disagree": 2}}, "rev-vdW-DF2 against r²SCAN+rVV10": {"on_each_member's_sign": {"agree": 5, "disagree": 0}, "on_each_pair's_order": {"agree": 9, "disagree": 1}, "mean_difference": 0.422, "mean_absolute_difference_as_percent_of_the_mean_size": 29.6, "mean_absolute_difference_in_changes_between_members_as_percent_of_their_mean_size": 47.3}, "RPBE-D3 against r²SCAN+rVV10": {"on_each_member's_sign": {"agree": 3, "disagree": 0}, "on_each_pair's_order": {"agree": 3, "disagree": 0}, "mean_difference": 0.303, "mean_absolute_difference_as_percent_of_the_mean_size": 31.1, "mean_absolute_difference_in_changes_between_members_as_percent_of_their_mean_size": 56.1}, "HSE06-D3 against r²SCAN+rVV10": {"on_each_member's_sign": {"agree": 3, "disagree": 0}, "on_each_pair's_order": {"agree": 3, "disagree": 0}, "mean_difference": 0.0667, "mean_absolute_difference_as_percent_of_the_mean_size": 9.6, "mean_absolute_difference_in_changes_between_members_as_percent_of_their_mean_size": 23.4}, "vdW-DF2 against r²SCAN+rVV10": {"on_each_member's_sign": {"agree": 2, "disagree": 0}, "on_each_pair's_order": {"agree": 0, "disagree": 1}, "mean_difference": -0.19, "mean_absolute_difference_as_percent_of_the_mean_size": 15.0, "mean_absolute_difference_in_changes_between_members_as_percent_of_their_mean_size": 315.8}}}]}